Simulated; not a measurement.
{"material": "P2₁/c SrBiO₃(10-1) on F-43m AlSb(110)", "family": "junctions of semiconductors and insulators", "design": {"substrate": "AlSb", "film": "SrBiO3", "fit": 1}, "method": "One abrupt interface between two stoichiometric slabs in vacuum, at 0 K, with the film strained to the substrate. Indices are on the axes of each space group's standard setting. Each crystal was relaxed beforehand in r²SCAN+rVV10 in VASP. The learned potential PET-MAD ranked its faces and endings, and with D3 chose the arrangement, and but for magnetic metals and some other magnets set the film's thinning and inner displacements and each slab's far face, which DFT holds as they are. r²SCAN+rVV10 in our DFT code (PAW, 480 eV, dipole correction) relaxed up to 6 Å on each side of the interface, and the same atoms of each slab alone, for up to three pairs of endings. The values are those of the pair with the highest work of separation less the cost of its two cuts, which is the potential's less what the bare slabs gain in DFT. Band edges are those of the unstrained bulk crystals in HSE06, plus any spin–orbit shift from r²SCAN in VASP, lined up by the atoms' potentials in each slab's middle, and followed to the interface along any field there.", "check_against_measurements": {"summary": "The valence offsets were compared with published measurements on 103 pairs, whatever face was measured, and the conduction offsets on 40, many of them derived from measured gaps. They were 0.91 and 0.93 eV off (root mean square). Half of the valence offsets were within 0.38 eV, but 19 missed by over 1 eV, and the worst by 3.9 eV. Sorted afterwards, those with a face that is said to be made neutral by a partly filled plane, or with a warning of a field, did no better than predicting no change, and those with a gap of over 6 eV were about 1.2 eV off. The work and the dipole are unchecked. About a fifth of the library was added after this comparison: most of its magnets, ordered alloys and semimetals, every crystal of over 24 atoms, and those with Pr, Nd or a noble gas.", "properties": {"valence offset": {"bar": "missed, with a mean error in a change of 0.92 eV, against a bar of 0.35 and 1.76 for predicting no change", "least_change_taken_as_resolved": "0.95 eV"}, "conduction offset": {"bar": "missed, with a mean error in a change of 0.70 eV, against a bar of 0.35 and 1.42 for predicting no change", "least_change_taken_as_resolved": "0.95 eV"}}}, "known_limit": "Our DFT code often warns that a k-mesh, which is shifted off Γ, lacks the crystal's symmetry. For 107 bulk crystals with that warning, the HSE06 gaps were within 0.1 eV of VASP's. Its effect on the slabs is untested.", "warnings": ["Spin–orbit coupling may close or invert SrBiO₃'s gap, which these edges don't allow for, so they may be out by a few tenths of an eV.", "Nothing tests how far the two crystals would react in time, or whether this interface could be grown. Other faces, endings or oxygen contents can give very different values."], "caution": "Some of these results are doubtful; see the notes after them.", "substrate": {"formula": "AlSb", "space_group": "F-43m", "lattice_lengths_A": [6.165, 6.165, 6.165], "face": "(110)", "cells_in_the_ending": 1, "outer_planes_before_relaxing": "AlSb, AlSb at 2.2 Å", "on_the_relaxed_bare_face": "each element's outermost atom lies at a depth of 0.0 Å for Sb and 0.8 Å for Al", "hse06_gap_eV": 1.55, "r2scan_rvv10_gap_without_spin_orbit_coupling_eV": 1.45, "spin_orbit_coupling_included": true, "bare_ionisation_energy_eV": 5.07, "bare_electron_affinity_eV": 3.51}, "film": {"formula": "SrBiO3", "space_group": "P2_1/c", "lattice_lengths_A": [5.937, 6.121, 10.35], "face": "(10-1)", "cells_in_the_ending": 1, "outer_planes_before_relaxing": "O₂, O at 0.6 Å, Sr₂Bi₂ at 1.3 Å, O at 1.9 Å", "on_the_relaxed_bare_face": "each element's outermost atom lies at a depth of 0.0 Å for O, 0.6 Å for Sr and 0.7 Å for Bi", "note": "The lattice lengths are the unstrained crystal's, and the bare levels the strained film's.", "hse06_gap_eV": 1.09, "r2scan_rvv10_gap_without_spin_orbit_coupling_eV": 0.68, "spin_orbit_coupling_included": true, "bare_ionisation_energy_eV": 4.79, "bare_electron_affinity_eV": 3.7}, "fit": "1 cell of SrBiO₃(10-1) on 2 of AlSb(110), with [010] along [001], in 53.8 Å² and 124 atoms; the film is strained by +2.8% and +0.7% in the plane and −1.5% along its normal", "values": {"valence_offset_eV": -0.98, "conduction_offset_eV": -1.45, "work_of_separation_J_per_m2": 2.29, "shortest_distance_across_A": 1.72, "interface_dipole_eV": -1.26, "alignment": "staggered (type II), with the lower conduction edge in SrBiO₃ and the higher valence edge in AlSb"}, "standard_errors": {}, "definitions": {"valence_offset_eV": "The film's valence edge less the substrate's.", "conduction_offset_eV": "The film's conduction edge less the substrate's.", "work_of_separation_J_per_m2": "The energy to part the interface into two relaxed slabs, with the film still strained.", "shortest_distance_across_A": "The shortest distance between an atom of the substrate and one of the film.", "interface_dipole_eV": "How far joining raises the film's levels against the substrate's, from where a common vacuum level puts them."}, "search": ["the learned potential PET-MAD, with D3's dispersion, relaxed 32 placings of 2 pairs of endings, and has a work of separation of 2.33 J/m² for this one", "AlSb ends, before relaxing and in one cell of its face, in AlSb, AlSb at 2.2 Å", "SrBiO₃ ends, before relaxing and in one cell of its face, in O₂, O at 0.6 Å, Sr₂Bi₂ at 1.3 Å, O at 1.9 Å"], "other_endings": ["in the same DFT with SrBiO₃ ending in O, O at 0.6 Å, O at 1.2 Å, Sr₂Bi₂ at 1.9 Å (the cut goes through a plane of O₂, and leaves it partly filled, with O), which ranks 0.17 J/m² behind: valence offset −1.25 eV, conduction offset −1.71 eV, dipole −1.29 eV and work of separation 2.11 J/m², with a bare ionisation energy of 5.03 eV for SrBiO₃ and O–Al nearest across (its joined cell's furthest atom, of O, moved 1.49 Å; less sure, for a field in a slab, charge in r²SCAN's own bands, a rearranged joined cell and the start of a reaction or of mixing)"], "bonding": "shortest distance across 1.72 Å (O–Al, the film's atom first); contacts within 1.17 times their covalent radii and 0.7 Å of both atoms' shortest: O–Al 3.7 per nm² at 1.72–1.74 Å, O–Sb 1.9 per nm² at 2.02 Å, Sr–Sb 1.9 per nm² at 3.33 Å", "structure": {"cell_A": [[0.0, 6.165, 0.0], [-8.719, 0.0, 0.0], [0.0, 0.0, 60.48]], "symbols": "Al Sb Al Sb Al Sb Al Sb Al Sb Al Sb Al Sb Al Sb Al Sb Al Sb Al Sb Al Sb Al Sb Al Sb Al Sb Al Sb Al Sb Al Sb Al Sb Al Sb Al Sb Al Sb O O O Sr Bi Bi Sr O O O O O O Sr Bi Bi Sr O O O O O O Sr Bi Bi Sr O O O O O O Sr Bi Bi Sr O O O O O O Sr Bi Bi Sr O O O O O O Sr Bi Bi Sr O O O O O O Sr Bi Bi Sr O O O O O O Sr Bi Bi Sr O O O", "substrate_atoms": 44, "positions_from_the_learned_potential_A": [[-4.37, 0.49, 8.06], [-2.18, 1.73, 7.25], [-2.18, 3.06, 9.58], [-4.36, 4.61, 9.72], [-4.36, 0.02, 11.87], [-2.18, 1.57, 11.83], [-2.18, 3.08, 14.03], [-4.36, 4.62, 14.03], [-4.36, 0.0, 16.21], [-2.18, 1.54, 16.21], [-2.18, 3.08, 18.39], [-4.36, 4.62, 18.39], [-4.36, 0.0, 20.57], [-2.18, 1.54, 20.57], [-2.18, 3.08, 22.75], [-4.36, 4.62, 22.75], [-4.36, 6.15, 24.94], [-2.18, 1.54, 24.93], [-2.17, 3.14, 27.08], [-4.38, 4.61, 27.1], [-4.44, 6.16, 29.28], [-2.13, 1.45, 29.13], [-0.01, 0.49, 8.06], [-6.54, 1.73, 7.25], [-6.54, 3.06, 9.58], [-8.72, 4.61, 9.72], [-0.0, 0.02, 11.87], [-6.54, 1.57, 11.83], [-6.54, 3.08, 14.03], [-8.72, 4.62, 14.03], [0.0, 0.0, 16.21], [-6.54, 1.54, 16.21], [-6.54, 3.08, 18.39], [0.0, 4.62, 18.39], [-8.72, 0.0, 20.57], [-6.54, 1.54, 20.57], [-6.54, 3.08, 22.75], [-8.72, 4.62, 22.75], [-8.72, 0.01, 24.93], [-6.53, 1.53, 24.9], [-6.54, 3.05, 27.08], [-8.7, 4.62, 27.08], [-8.58, 6.08, 29.31], [-6.56, 1.66, 29.29], [-4.54, 2.25, 53.23], [-8.55, 2.06, 53.09], [-2.14, 0.36, 52.59], [-6.55, 3.38, 52.4], [-0.06, 0.24, 52.2], [-4.39, 0.34, 52.51], [-2.24, 3.02, 52.6], [-6.7, 5.96, 52.06], [-0.39, 4.43, 51.53], [-3.9, 4.21, 51.11], [-0.26, 0.93, 50.29], [-4.14, 1.1, 50.49], [-6.46, 2.82, 50.01], [-2.3, 5.78, 49.6], [-4.38, 3.04, 49.5], [-0.02, 3.03, 49.45], [-6.53, 0.27, 49.41], [-2.3, 3.22, 48.93], [-4.87, 4.82, 48.41], [-8.26, 4.96, 48.27], [-4.77, 1.9, 47.76], [-8.22, 1.72, 47.65], [-2.05, 0.24, 47.15], [-6.51, 3.38, 46.65], [-8.71, 6.13, 46.56], [-4.35, 6.13, 46.56], [-2.19, 2.72, 46.47], [-6.65, 5.87, 45.98], [-0.48, 4.38, 45.48], [-3.94, 4.2, 45.37], [-0.43, 1.14, 44.85], [-3.83, 1.29, 44.72], [-6.41, 2.8, 44.22], [-2.16, 5.81, 43.73], [-4.35, 3.05, 43.64], [-8.7, 3.05, 43.64], [-6.54, 0.29, 43.55], [-2.29, 3.3, 43.06], [-4.87, 4.82, 42.56], [-8.26, 4.96, 42.43], [-4.77, 1.9, 41.92], [-8.22, 1.72, 41.81], [-2.05, 0.24, 41.3], [-6.51, 3.38, 40.81], [-8.71, 6.13, 40.72], [-4.35, 6.13, 40.72], [-2.19, 2.72, 40.62], [-6.65, 5.87, 40.14], [-0.48, 4.38, 39.63], [-3.94, 4.2, 39.52], [-0.43, 1.14, 39.01], [-3.83, 1.29, 38.88], [-6.41, 2.8, 38.37], [-2.16, 5.81, 37.88], [-4.35, 3.05, 37.8], [-8.7, 3.05, 37.8], [-6.54, 0.29, 37.71], [-2.29, 3.3, 37.22], [-4.87, 4.82, 36.72], [-8.26, 4.96, 36.58], [-4.77, 1.9, 36.07], [-8.19, 1.78, 35.99], [-1.99, 0.24, 35.37], [-6.51, 3.43, 35.07], [-8.65, 0.04, 34.89], [-4.29, 0.05, 34.9], [-2.12, 2.84, 34.76], [-6.57, 5.99, 34.48], [-0.41, 4.41, 33.65], [-3.59, 4.31, 33.39], [-0.25, 1.3, 33.21], [-3.99, 1.37, 33.14], [-6.45, 3.56, 32.6], [-2.14, 6.07, 32.15], [-4.34, 3.12, 31.81], [-8.48, 3.2, 31.9], [-6.41, 6.06, 32.09], [-2.12, 2.33, 30.93], [-4.36, 5.4, 30.82], [-8.57, 5.3, 30.86]], "relaxed_positions_A": [[-4.37, 0.49, 8.06], [-2.18, 1.73, 7.25], [-2.18, 3.06, 9.58], [-4.36, 4.61, 9.72], [-4.36, 0.02, 11.87], [-2.18, 1.57, 11.83], [-2.18, 3.08, 14.03], [-4.36, 4.62, 14.03], [-4.36, 0.0, 16.21], [-2.18, 1.54, 16.21], [-2.18, 3.08, 18.39], [-4.36, 4.62, 18.39], [-4.36, 0.0, 20.57], [-2.18, 1.54, 20.57], [-2.18, 3.08, 22.75], [-4.36, 4.62, 22.75], [-4.36, 6.16, 24.93], [-2.19, 1.54, 24.93], [-2.18, 3.15, 27.06], [-4.39, 4.64, 27.12], [-4.43, 6.17, 29.32], [-2.14, 1.48, 29.15], [-0.01, 0.49, 8.06], [-6.54, 1.73, 7.25], [-6.54, 3.06, 9.58], [-8.72, 4.61, 9.72], [-0.0, 0.02, 11.87], [-6.54, 1.57, 11.83], [-6.54, 3.08, 14.03], [-8.72, 4.62, 14.03], [0.0, 0.0, 16.21], [-6.54, 1.54, 16.21], [-6.54, 3.08, 18.39], [0.0, 4.62, 18.39], [-8.72, 0.0, 20.57], [-6.54, 1.54, 20.57], [-6.54, 3.08, 22.75], [-8.72, 4.62, 22.75], [-8.72, 0.01, 24.92], [-6.53, 1.53, 24.9], [-6.55, 3.06, 27.08], [-8.71, 4.63, 27.09], [-8.6, 6.08, 29.32], [-6.59, 1.65, 29.29], [-4.54, 2.22, 53.24], [-8.55, 2.03, 53.1], [-2.14, 0.33, 52.6], [-6.55, 3.36, 52.41], [-0.06, 0.21, 52.21], [-4.39, 0.32, 52.51], [-2.24, 3.0, 52.6], [-6.69, 5.93, 52.07], [-0.39, 4.4, 51.54], [-3.9, 4.19, 51.12], [-0.26, 0.91, 50.3], [-4.14, 1.07, 50.5], [-6.46, 2.79, 50.02], [-2.3, 5.75, 49.61], [-4.38, 3.02, 49.5], [-0.02, 3.0, 49.46], [-6.53, 0.25, 49.42], [-2.3, 3.19, 48.93], [-4.87, 4.79, 48.42], [-8.26, 4.94, 48.28], [-4.77, 1.87, 47.77], [-8.21, 1.7, 47.66], [-2.05, 0.21, 47.16], [-6.51, 3.35, 46.66], [-8.71, 6.11, 46.57], [-4.35, 6.11, 46.57], [-2.18, 2.7, 46.48], [-6.65, 5.85, 45.99], [-0.48, 4.35, 45.48], [-3.94, 4.18, 45.38], [-0.43, 1.12, 44.86], [-3.82, 1.26, 44.73], [-6.41, 2.78, 44.22], [-2.15, 5.78, 43.74], [-4.35, 3.03, 43.65], [-8.7, 3.03, 43.65], [-6.54, 0.27, 43.56], [-2.29, 3.28, 43.07], [-4.87, 4.79, 42.57], [-8.26, 4.94, 42.43], [-4.77, 1.87, 41.92], [-8.21, 1.7, 41.81], [-2.05, 0.21, 41.31], [-6.51, 3.35, 40.81], [-8.71, 6.11, 40.72], [-4.35, 6.11, 40.72], [-2.18, 2.7, 40.63], [-6.65, 5.85, 40.14], [-0.48, 4.35, 39.64], [-3.94, 4.18, 39.53], [-0.43, 1.12, 39.01], [-3.82, 1.26, 38.88], [-6.41, 2.78, 38.38], [-2.15, 5.78, 37.89], [-4.35, 3.03, 37.8], [-8.7, 3.03, 37.8], [-6.54, 0.27, 37.71], [-2.29, 3.28, 37.23], [-4.87, 4.79, 36.72], [-8.26, 4.94, 36.59], [-4.77, 1.87, 36.08], [-8.17, 1.75, 36.02], [-2.0, 0.24, 35.41], [-6.51, 3.41, 35.06], [-8.65, 0.02, 34.89], [-4.27, 0.03, 34.89], [-2.11, 2.82, 34.74], [-6.56, 5.97, 34.5], [-0.41, 4.41, 33.64], [-3.57, 4.32, 33.39], [-0.25, 1.3, 33.23], [-3.95, 1.38, 33.17], [-6.45, 3.55, 32.6], [-2.13, 6.06, 32.14], [-4.32, 3.13, 31.81], [-8.48, 3.19, 31.87], [-6.43, 6.03, 32.09], [-2.1, 2.38, 30.96], [-4.37, 5.38, 30.85], [-8.58, 5.28, 30.86]], "largest_force_eV_per_A": 0.068}, "notes_on_the_results": {"warnings": ["The slab of SrBiO₃ carries a field, by which its levels are put 0.13 eV lower at the interface than in its middle. The values are less sure for that."]}, "run_times": ["structure search with the learned potential PET-MAD and D3 (124 atoms): 365 s on 16 vCPUs (AMD EPYC).", "r²SCAN+rVV10 potentials and edges of a bulk crystal in our DFT code, 2 runs (2 to 20 atoms): 8 to 9 s each on 16 vCPUs (AMD EPYC).", "HSE06 band edges of a bulk crystal in our DFT code (2 atoms): 15 s on 16 vCPUs (AMD EPYC).", "HSE06 band edges of a bulk crystal in our DFT code (20 atoms): 9 s on 60 vCPUs (AMD EPYC).", "r²SCAN+rVV10 relaxation of a slab in our DFT code, 5 runs (44 to 124 atoms): 35 to 456 s each on 16 vCPUs (AMD EPYC).", "r²SCAN+rVV10 single point of a slab in our DFT code, 5 runs (44 to 124 atoms): 24 to 297 s each on 16 vCPUs (AMD EPYC, Intel Xeon)."]}